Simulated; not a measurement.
{"formula": "InSiTe", "space_group": "R-3m", "property": "Seebeck coefficient against doping and temperature", "of": {"carriers": "electrons"}, "method": {"name": "Boltzmann equation at a constant relaxation time, on r²SCAN's bands with spin–orbit coupling and without rVV10", "program": "The DFT code and BoltzTraP2 26.3.1", "known_error": "In our tests on 18 doped crystals with gaps under 1 eV in r²SCAN, it missed 76 measured coefficients by 24 μV/K in the median, and nine in ten by under 100."}, "notes": ["BoltzTraP2 interpolated the bands from 333 k-points that symmetry leaves distinct, and misses further points near the edges by about 1 meV.", "The undoped values hang on the gap, and the coefficient above all on the assumption that electrons and holes have the same relaxation time. At 300 K they hold only for a perfect crystal, since a real one's defects can outnumber so few carriers.", "Each mass is that of one parabolic band with as many electrons and the same conductivity or Seebeck coefficient. Those are of the electrons alone, and count the undoped crystal's own among them.", "While one sign of carrier conducts, the coefficient depends on how the relaxation time changes with energy, and not on its length. The second set of values has scattering in proportion to the density of states, which in doped crystals missed measurements by more, nearly always falling short, and sometimes had the wrong sign.", "Doping only moves the Fermi level in the static crystal's bands, which is crude at 10²¹ per cm³. Phonon drag and polarons are left out, and whether the crystal can be so doped or so heated isn't calculated.", "The remaining notes are on the crystal's structure and ground state.", "Without spin–orbit coupling, a narrow gap in r²SCAN+rVV10 of a compound of Sb, Te, Hg or Tl can be too wide as well as too narrow.", "With spin–orbit coupling a gap in r²SCAN+rVV10 is usually too narrow, so it needn't be nearer the real one than the gap without."], "caution": "Some of these results are doubtful; see the notes after them.", "structure": {"cell": {"a": 4.104, "c": 36.788}, "sites": [["In", "6c", 0, 0, 0.2463], ["Si", "6c", 0, 0, 0.1761], ["Te", "6c", 0, 0, 0.3799]], "relaxed_in": "r²SCAN+rVV10", "starting_structure": "a guess, made by putting other elements into a structure that a learned potential had relaxed, and scaling its cell"}, "values": {"net_doping_per_cm3": [1e+18, 1e+19, 1e+20, 1e+21], "seebeck_coefficient_microvolt_per_K": {"300 K": [-372, -187, -109, -32], "600 K": [-501, -336, -188, -67], "900 K": [-209, -392, -246, -100]}, "seebeck_coefficient_with_scattering_by_density_of_states_microvolt_per_K": {"300 K": [-314, -134, 29, -19], "600 K": [-387, -216, -48, -27], "900 K": [-80, -252, -111, -35]}, "seebeck_coefficient_by_axis_microvolt_per_K": {"a": {"300 K": [-372, -186, -108, -32], "600 K": [-518, -335, -188, -65], "900 K": [-417, -413, -246, -98]}, "c": {"300 K": [-381, -291, -168, -45], "600 K": [148, -407, -223, -123], "900 K": [428, 126, -282, -170]}}, "conductivity_over_relaxation_time_1e18_per_ohm_m_s": {"300 K": [0.17, 1.6, 12, 76], "600 K": [0.13, 1.2, 10, 72], "900 K": [0.38, 1.1, 9.0, 68]}, "conductivity_over_relaxation_time_by_axis_1e18_per_ohm_m_s": {"a": {"300 K": [0.25, 2.4, 17, 110], "600 K": [0.19, 1.8, 15, 110], "900 K": [0.43, 1.5, 13, 99]}, "c": {"300 K": [0.0029, 0.023, 0.66, 3.2], "600 K": [0.01, 0.046, 0.54, 4.2], "900 K": [0.28, 0.12, 0.52, 5.1]}}, "undoped_seebeck_coefficient_microvolt_per_K": {"300 K": -244, "600 K": -147, "900 K": -115}, "undoped_seebeck_coefficient_with_scattering_by_density_of_states_microvolt_per_K": {"300 K": -302, "600 K": -99, "900 K": -4}, "undoped_seebeck_coefficient_by_axis_microvolt_per_K": {"a": {"300 K": -807, "600 K": -493, "900 K": -376}, "c": {"300 K": 1030, "600 K": 590, "900 K": 426}}, "undoped_conductivity_over_relaxation_time_1e18_per_ohm_m_s": {"300 K": 9.1e-05, "600 K": 0.036, "900 K": 0.36}, "undoped_conductivity_over_relaxation_time_by_axis_1e18_per_ohm_m_s": {"a": {"300 K": 9.4e-05, "600 K": 0.036, "900 K": 0.36}, "c": {"300 K": 8.4e-05, "600 K": 0.034, "900 K": 0.35}}, "undoped_carriers_of_each_sign_per_cm3": {"300 K": 330000000000000.0, "600 K": 1.7e+17, "900 K": 2.1e+18}, "fermi_level_above_the_conduction_band_bottom_eV": {"300 K": [-0.04, 0.03, 0.15, 0.35], "600 K": [-0.16, -0.04, 0.1, 0.34], "900 K": [-0.25, -0.14, 0.05, 0.32]}, "conductivity_mass_in_electron_masses": {"300 K": [0.17, 0.17, 0.24, 0.37], "600 K": [0.22, 0.23, 0.27, 0.39], "900 K": [0.28, 0.29, 0.31, 0.41]}, "seebeck_mass_in_electron_masses": {"300 K": [0.39, 0.4, 0.86, 1.1], "600 K": [0.65, 0.68, 0.93, 1.1], "900 K": [0.9, 0.91, 1.0, 1.2]}, "highest_power_factor_over_relaxation_time_1e10_W_per_m_K2_s": {"300 K": 18, "600 K": 46, "900 K": 76}, "doping_at_that_power_factor_per_cm3": {"300 K": 3e+20, "600 K": 3e+20, "900 K": 5e+20}, "seebeck_coefficient_at_that_power_factor_microvolt_per_K": {"300 K": -84, "600 K": -128, "900 K": -145}, "with_a_coefficient_of_at_least_100_microvolt_per_K": {"highest_power_factor_over_relaxation_time_1e10_W_per_m_K2_s": {"300 K": 16}, "doping_at_that_power_factor_per_cm3": {"300 K": 2e+20}, "seebeck_coefficient_at_that_power_factor_microvolt_per_K": {"300 K": -100}}, "gap_of_these_bands_eV": 0.51}, "ground_state": {"method": "r²SCAN+rVV10", "program": "dft", "energy_above_hull_meV_per_atom": 100, "magnetic_order": "none"}, "notes_on_the_results": {"notes": ["The undoped crystal's own electrons and holes change the coefficient by 10 μV/K or more up to 10¹⁸ per cm³ at 600 K and up to 10¹⁹ at 900 K, and the second set's often at heavier doping and lower temperature too. Those values hang on the gap, and on giving electrons and holes the same relaxation time. r²SCAN usually makes a gap too narrow. HSE06 gives these bands a gap of 0.78 eV.", "The bands have a gap of 0.51 eV, against a gap of 0.62 eV without spin–orbit coupling.", "Within 0.3 eV of their bottom, the conduction bands have minima at the zone-boundary point k = (0, 0, 1.5) (one valley) and at the zone-boundary point k = (0, 0.5, 1) (3 valleys, 0.14 eV higher). Here k is in the reciprocal axes of the conventional cell. Valleys with a barrier of under 15 meV between them count as one.", "The values without an axis are for grains of all orientations side by side. It can conduct under 5% as well along c as it does at best, so the coefficient there is of little use, and a few carriers of the other sign can set it.", "The highest power factor is sought among the dopings of 10¹⁷ to 10²¹ per cm³ that give the coefficient the carriers' own sign, and leave the Fermi level within 0.5 eV of the gap. At 300 K its coefficient is under 100 μV/K in size, so the carriers' own conduction of heat would leave a poor thermoelectric.", "The remaining notes are on the crystal's structure and ground state.", "The crystal's relaxation moved far from the starting structure."]}, "run_times": {"this_property": ["r²SCAN single point, 2 runs (6 atoms): 5 s (256 k-points) and 7 s (64 k-points) on 4 vCPUs (AMD EPYC).", "r²SCAN single point with band energies, 2 runs (6 atoms, 128 k-points): 5 s (bands at 3 k-points) and 8 s (bands at 89 k-points) on 4 vCPUs (AMD EPYC).", "r²SCAN+SOC single point with band energies, 4 runs (6 atoms, 98 k-points): from 6 s (bands at 30 k-points) to 20 s (bands at 155 k-points) on 16 vCPUs (AMD EPYC), summing to 50 s.", "BoltzTraP2, band interpolation and Boltzmann transport (6 atoms, 8 bands, 333 irreducible k-points): 15 s on 4 vCPUs (AMD EPYC).", "BoltzTraP2, band interpolation and search for valleys (6 atoms, 8 bands, 333 irreducible k-points): 11 s on 4 vCPUs (AMD EPYC).", "Together these used 17 vCPU-minutes."]}}